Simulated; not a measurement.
{"reaction": "Mo(MeCp)(CO)2(NO) + C6H5OH → Mo(OC6H5)(CO)2(NO) + MeCpH", "site": "C6H5OH stands for a phenolic hydroxyl. The surface is an oxidised carbon mask, or a resist.", "what": "Exchange. It breaks Mo–C and H–O, and makes Mo–O and H–C.", "abbreviations": {"MeCpH": "1-methylcyclopentadiene, C6H8", "MeCp": "methylcyclopentadienyl, C6H7"}, "about": "In area-selective deposition, unwanted growth often starts at a few sites or flaws of the surface that should stay bare. This is one first reaction at such a site, of a precursor, a fragment of one, an inhibitor, a co-reactant or a by-product. The second reactant is a small molecule that stands for one site of a surface, and its other groups only cap the bonds that would go on into the solid. It's free in the gas, so it lacks the solid's stiffness, crowding and neighbouring sites, and a cap that bends round and binds can set a value or a trend. Each molecule is taken as a monomer, though some dimerise, as many of Al's do. The entropies and rates are those of two free molecules, so they don't give a chance of sticking to a surface. The reaction was listed by rule, so the same pair may react faster in another way, and its molecules may never have been made. A complex may be held by a cap, and needn't be the lowest. Formulas show which atoms were joined at the start, and no multiple bonds.", "method": {"program": "PySCF 2.15.1, in Gaussian basis sets with density fitting. Elements beyond Kr have scalar-relativistic core potentials, and lighter ones no relativity.", "search": "The learned potential OrbMol-v2 searched each molecule's shapes, conformers and spins. It sought the path from random guesses with the bonds half made, and by drawing the free molecules together, and followed each saddle down on both sides. Isomers of one complex are taken to interconvert freely.", "structures": "The lowest few forms of each molecule and the lowest path's saddles were relaxed in ωB97X-D3(BJ), in def2-TZVP with def2-SVP on C and H. So were that path's intermediates, and the reactants' complex and the deepest one where the potential binds them by over 34 kJ/mol, in one whole spin. That functional also gave the harmonic vibrations (by finite differences), the dipoles, the Mayer bond orders and the Hirshfeld charges, whose free atoms are spherical, spin-restricted Hartree–Fock ones.", "energies": "Single points on those structures in def2-TZVPD, with no counterpoise correction. ωB97M-V is the main method, and each molecule has the spin that is lowest in it. Open shells are unrestricted, and so is a singlet saddle, pair's complex or molecule with a partly filled d shell, where ωB97X-D3(BJ) finds that lower. Those states were tested for stability only in that functional, from which the others start. The d⁰ molecules of Cr, Ru and Os were tested too, unless a doubt says otherwise, but are taken as open shells only where all four functionals prefer that by 8 kJ/mol or more, since exact exchange favours it. Other singlet molecules are restricted and untested. r²SCAN has no exact exchange, and usually puts barriers too low. Spin–orbit coupling is left out, but for the levels of free O, OH and halogen atoms, which are from separate first-order PBE0 runs in our DFT code.", "thermal_terms": "Ideal gases at 1 bar, of rigid rotors with unscaled harmonic vibrations, each in one conformer. The entropy of modes under about 100 cm⁻¹ is damped by Grimme's formula. All the methods share these terms.", "rates": "Transition-state theory from the free reactants over each saddle, with Eckart's tunnelling. That is in series with their meeting, as hard spheres 5 Å across, and with the products' parting, by detailed balance with such a meeting (or for a single product, with its falling apart at kT/h). They're forward rates, in the limit of high pressure, with any complex in a steady state. An error of 10 kJ/mol changes one eightfold at 300 °C. The shared entropies' error can be tenfold too, and isn't in the spread."}, "known_errors": ["Against measurements on small molecules, ωB97M-V missed three of our five marks. Its reaction enthalpies are off by 7 kJ/mol on average (8%) in 27 cases with no transition metal, which passed, and by 20 (24%) in 14 with one, which missed. Its 16 rates of abstraction are off threefold on average, which passed. Its 12 other rates are off twentyfold, and their changes between like cases by 106%, which missed. The worst are its only two of transition metals: Ti(NMe2)4 with NH3 is ten million times too slow, for no known reason, and Fe(CO)4 with H2, which changes spin, 20,000 times too fast. Its 20 activation energies are off by 7 kJ/mol (42%), which missed. In that order CCSD(T), which lacks that Ti case, is off by 6%, 16%, elevenfold, eightfold and 21%. Four more cases have no calculated rate. Nearly all the rates are of silanes and germanes, and none is of Mo, W, Ru, Rh or Ir, nor of an exchange between centres, a silylation, an addition to an oxo or a transfer of O.", "In 47 random cases with a rate, most of them small, a separate search from other random starts gave one over ten times higher in 1 (2%), by 300,000 times, and over ten times lower in 2.", "DFT refines only the potential's lowest saddle for a stage, unless that fails. ", "No site's model was checked against a measurement on a surface. So a small difference between two sites may be chance."], "molecules": {"Mo(MeCp)(CO)2(NO)": {"spin": "singlet", "reacting_bonds": ["Mo–C 2.33 Å, order 0.40; summed over that group's 5 donor atoms, 1.75"], "charges_e": ["Mo +0.35"], "dipole_D": 3.97, "symmetry_number": 1}, "C6H5OH": {"spin": "singlet", "reacting_bonds": ["H–O 0.96 Å, order 0.96"], "dipole_D": 1.35, "symmetry_number": 1}, "Mo(OC6H5)(CO)2(NO)": {"spin": "singlet", "reacting_bonds": ["Mo–O 2.05 Å, order 0.59"], "charges_e": ["Mo +0.46"], "dipole_D": 3.15, "symmetry_number": 1}, "MeCpH": {"spin": "singlet", "reacting_bonds": ["H–C 1.11 Å, order 0.92"], "dipole_D": 0.74, "symmetry_number": 1}}, "reaction_enthalpy_at_298_K_kJ_mol": {"ωB97M-V": 145.0, "PW6B95-D3(BJ)": 141.8, "PBE0-D3(BJ)": 138.9, "r²SCAN-D4": 126.7, "range": "18.3 kJ/mol, 13% of their mean size", "signs": "agree"}, "of_which_zero_point_kJ_mol": -5.6, "reaction_entropy_at_298_K_J_mol_K": 10.1, "ωB97M-V_reaction_free_energy_at_1_bar_kJ_mol": {"100 °C": 141.6, "200 °C": 141.2, "300 °C": 140.8, "400 °C": 140.6}, "paths": [{"whole_spin": "singlet", "tries": 264, "path": "The lowest found. A lower one may exist.", "stages": [{"saddle_between": "the reactants' complex and the products' complex, by descents on the potential, whose saddle is like this one", "imaginary_mode_cm-1": "1077i", "enthalpy_over_the_free_reactants_at_298_K_kJ_mol": {"ωB97M-V": 120.9, "PW6B95-D3(BJ)": 118.1, "PBE0-D3(BJ)": 103.5, "r²SCAN-D4": 92.3, "range": "28.6 kJ/mol, 26% of their mean size", "signs": "agree"}, "of_which_zero_point_kJ_mol": -12.9, "entropy_at_298_K_J_mol_K": -180.9, "parting": ["Mo–C 2.47 Å, order 0.34; summed over that group's 5 donor atoms, 0.89", "H–O 1.29 Å, order 0.31"], "forming": ["Mo–O 2.13 Å, order 0.37", "H–C 1.31 Å, order 0.58"], "charge_on_the_first_reactants_atoms_e": 0.12, "structure_Å": "Mo 0.00 0.00 0.00; C -0.04 1.39 3.60; H 0.99 1.01 3.64; H -0.73 0.59 3.92; H -0.11 2.22 4.33; C -0.37 1.88 2.23; C 0.40 2.88 1.49; H 0.96 3.67 2.00; C -0.29 3.07 0.23; H 0.01 3.77 -0.55; C -1.36 2.20 0.16; H -2.09 2.14 -0.66; C -1.42 1.45 1.41; H -2.22 0.79 1.72; C -1.77 -0.65 -0.68; O -2.76 -1.07 -1.07; C 0.81 -0.61 -1.71; O 1.25 -1.00 -2.69; N 0.26 -1.62 0.64; O 0.41 -2.68 1.10; O 1.80 0.95 0.61; H 1.33 2.06 1.09; C 3.06 0.85 0.10; C 3.64 -0.41 -0.10; H 3.07 -1.30 0.16; C 4.93 -0.50 -0.62; H 5.37 -1.49 -0.78; C 5.65 0.65 -0.94; H 6.66 0.56 -1.35; C 5.08 1.90 -0.73; H 5.63 2.81 -0.98; C 3.78 2.01 -0.22; H 3.33 2.99 -0.06"}], "lowest_complexes_found": [{"what": "the reactants' complex", "enthalpy_over_the_free_reactants_at_298_K_kJ_mol": {"ωB97M-V": -38.4, "PW6B95-D3(BJ)": -34.9, "PBE0-D3(BJ)": -35.1, "r²SCAN-D4": -32.8, "range": "5.6 kJ/mol, 16% of their mean size", "signs": "agree"}, "entropy_at_298_K_J_mol_K": -183.0, "parting": ["Mo–C 2.33 Å, order 0.41; summed over that group's 5 donor atoms, 1.79", "H–O 0.97 Å, order 0.94"], "forming": ["Mo–O 4.47 Å, order 0.00", "H–C 4.36 Å, order 0.00"], "charge_on_the_first_reactants_atoms_e": 0.0}]}], "rates": {"°C": [100, 200, 300, 400], "log10_rate_constant_cm3_per_molecule_and_s": {"ωB97M-V": [-33.0, -29.4, -27.0, -25.3], "PW6B95-D3(BJ)": [-32.6, -29.0, -26.7, -25.1], "PBE0-D3(BJ)": [-30.5, -27.4, -25.4, -24.0], "r²SCAN-D4": [-29.0, -26.2, -24.4, -23.1], "range": [4.0, 3.2, 2.6, 2.2]}, "ωB97M-V_log10_chance_per_collision": [-23.4, -19.8, -17.5, -15.9], "ωB97M-V_limited_at_300_°C_by": "a saddle", "ωB97M-V_tunnelling_factor_at_the_highest_saddle": [1.0, 1.0, 1.0, 1.0]}, "doubts": ["Some of these results are doubtful; see the notes after them."], "notes_on_the_results": {"doubts": ["In the product the new group has bent back and binds the metal again (Mo–C 2.36 Å, order 0.18; Mo–C 2.50 Å, order 0.25), which lowers its enthalpy and entropy. A surface may not allow that, unless it's by a neighbouring group of the site itself."]}, "run_times": ["search over shapes, conformers and spins, with the learned potential OrbMol-v2, 4 runs (13 to 20 atoms): 27 to 176 s each on 4 vCPUs (AMD EPYC).", "ωB97X-D3(BJ) relaxations and vibrations, and single points in four functionals, in PySCF, 2 runs (19 to 20 atoms): 6,483 to 6,831 s each on 16 vCPUs (AMD EPYC, Intel Xeon).", "ωB97X-D3(BJ) relaxations and vibrations, and single points in four functionals, in PySCF, 2 runs (13 to 14 atoms): 354 to 454 s each on 4 vCPUs (AMD EPYC, Intel Xeon).", "search for a reaction's path, with the learned potential OrbMol-v2, 3 runs (33 atoms): 2,017 to 4,971 s each on 16 vCPUs (AMD EPYC).", "ωB97X-D3(BJ) saddle search and vibrations, and single points in four functionals, in PySCF (33 atoms): 6,675 s on 32 vCPUs (AMD EPYC).", "ωB97X-D3(BJ) relaxation of a complex, its vibrations, and single points in four functionals, in PySCF (33 atoms): 8,243 s on 32 vCPUs (AMD EPYC)."]}